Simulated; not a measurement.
{"formula": "Cu2Cr3AsS8", "space_group": "R-3m", "property": "magnetic ground state among collinear orders", "method": {"name": "r²SCAN", "program": "dft", "known_error": "On metals of V to Ni other than oxides and halides in our tests, it told rightly whether a magnet has a net moment or is an antiferromagnet in 82 of 96, made strong magnets' net moments 14% too large on average, and gave moments to 13 of 22 that have no magnetic order. Its competing phases and elements may have used one too. Put on one zero, their energies agreed within 0.13 meV per atom in nine of ten, but about one magnetic run in fifty ended in another state."}, "notes": ["The moments are spins alone, and a site's is that within a sphere whose radius is about 0.4 of its atom's shortest bond.", "A label such as S1 counts that element's sites, in the structure's order.", "The polarisation is averaged over about 0.1 eV.", "Moments that are too large can reverse the polarisation's sign, as they do in iron.", "In our tests r²SCAN made most magnetic metals' net moments too large, a few by over half. A weak moment can be several times too large, and even a large one may not be real.", "Without a U, r²SCAN can turn an insulating sulfide or selenide with moments into a metal, as r²SCAN did GaV₄S₈ in our tests, though most such metals had no gap in HSE06 either."], "caution": "Some of these results are doubtful; see the notes after them.", "structure": {"cell": {"a": 6.96, "c": 17.375}, "sites": [["Cu", "6c", 0, 0, 0.3712], ["Cr", "9d", 0.5, 0, 0.5], ["As", "3a", 0, 0, 0], ["S", "6c", 0, 0, 0.2415], ["S", "18h", 0.1588, 0.8412, 0.088]], "relaxed_in": "r²SCAN", "starting_structure": "a guess, made by putting other elements into another crystal's structure, and relaxing or resizing it with learned potentials"}, "values": {"magnetic_order": "ferromagnetic", "kind_of_order_is_decided_in_this_method": false, "net_moment_μB_per_formula_unit": 7.89, "magnetisation_T": 0.38, "site_moments_μB": {"Cu": -0.12, "Cr": 2.66, "S1": -0.08, "S2": -0.09}, "spin_polarisation_at_fermi_level_percent": 43, "list_of_orders": [{"order": "parallel spins", "energy_meV_per_magnetic_atom": 0}, {"order": "spins opposed in none of the Cr–Cr pairs at 3.48 Å, none at 6.03 Å and half at 6.13 Å", "energy_meV_per_magnetic_atom": 2.6}, {"order": "spins opposed in none of the Cr–Cr pairs at 3.48 Å, none at 6.03 Å and all at 6.13 Å", "energy_meV_per_magnetic_atom": 22}, {"order": "spins opposed in 1/3 of the Cr–Cr pairs at 3.48 Å, 2/3 at 6.03 Å and 1/3 at 6.13 Å", "energy_meV_per_magnetic_atom": 23}]}, "ground_state": {"method": "r²SCAN", "program": "dft", "energy_above_hull_meV_per_atom": 0}, "notes_on_the_results": {"notes": ["By their coarse meshes of k-points, the list's energies can be several meV off.", "The magnetic order is undecided, since the lowest states are too close to rank with confidence. One of them has opposed spins and no net moment, and the values are for another.", "No state is clearly lower than this one, of those found from nine collinear starts. The list's distances and energies, per Cr, are from rougher runs with fewer k-points, on the structure relaxed from parallel spins. With the two compared states relaxed and with the full k-points, the best other state lies 0.4 meV per Cr lower. That is so slight that parallel spins are shown by convention. The best other state turns over less often than the simplest orders do, as with two layers up and two down, or unevenly, as with one spin in four. Against parallel spins, the lowest of the simplest lies at +16.5 meV per Cr with the full k-points. The list leaves out further states, from +33 up."]}}